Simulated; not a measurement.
{"formula": "FrGdMnSe3", "space_group": "Cmcm", "property": "magnetic ground state among collinear orders", "method": {"name": "r²SCAN+rVV10", "program": "dft", "known_error": "On insulators without a U in our tests, it told rightly whether a magnet has a net moment or is an antiferromagnet in 124 of 135, missed measured ordered moments by 0.4 μB on average, and gave an order to 9 of 22 that really have none."}, "notes": ["The moments are spins alone, and a site's is that within a sphere whose radius is about 0.4 of its atom's shortest bond.", "The values with spin–orbit coupling rest on a further run, with no atom moved and the spins started along c. All the others leave it out.", "Nearly all the compounds of Fr from which the hull is built are copies of like elements' compounds, so a missing competing phase is likelier than usual.", "Without a U, the gap in r²SCAN+rVV10 of a compound with moments on an open d shell can be several times too narrow."], "caution": "Some of these results are doubtful; see the notes after them.", "values": {"magnetic_order": "antiferromagnetic", "kind_of_order_is_decided_in_this_method": true, "net_moment_μB_per_formula_unit": 0.0, "site_moments_μB": {"Gd": [6.99, -6.99], "Mn": [4.14, -4.14]}, "with_spin_orbit": {"sizes_of_spin_moments_μB": {"Gd": 6.96, "Mn": 4.14}}, "without_it_on_the_same_k_points": {"sizes_of_spin_moments_μB": {"Gd": 6.99, "Mn": 4.14}}, "list_of_orders": [{"order": "the ground state's order (spins opposed in all of the Mn–Mn pairs at 4.23 Å, none at 5.72 Å, half of the Gd–Mn pairs at 3.56 Å and half at 7.89 Å)", "energy_meV_per_magnetic_atom": -39}, {"order": "spins opposed in all of the Mn–Mn pairs at 4.23 Å, all at 5.72 Å, half of the Gd–Mn pairs at 3.56 Å and all at 7.89 Å", "energy_meV_per_magnetic_atom": -31}, {"order": "spins opposed in all of the Mn–Mn pairs at 4.23 Å, all at 5.72 Å, half of the Gd–Mn pairs at 3.56 Å and none at 7.89 Å", "energy_meV_per_magnetic_atom": -31}, {"order": "Gd opposed to Mn (spins opposed in none of the Mn–Mn pairs at 4.23 Å, none at 5.72 Å, all of the Gd–Mn pairs at 3.56 Å and all at 7.89 Å)", "energy_meV_per_magnetic_atom": -16.4}, {"order": "parallel spins", "energy_meV_per_magnetic_atom": 0}]}, "structure": {"cell": {"a": 4.213, "b": 16.066, "c": 11.123}, "sites": [["Fr", "4c", 0, 0.261, 0.25], ["Gd", "4a", 0, 0, 0], ["Mn", "4c", 0, 0.5408, 0.25], ["Se", "4c", 0, 0.9495, 0.25], ["Se", "8f", 0, 0.382, 0.5564]], "relaxed_in": "r²SCAN+rVV10", "starting_structure": "a guess, made by putting other elements into another crystal's structure, with its cell estimated from like compounds, by learned potentials and a fit to DFT's volumes"}, "ground_state": {"method": "r²SCAN+rVV10", "program": "dft", "energy_above_hull_meV_per_atom": 0}, "notes_on_the_results": {"notes": ["By their coarse meshes of k-points, the list's energies can be several meV off.", "Mn spins are opposed in all of the Mn–Mn pairs at 4.21 Å and in none at 5.71 Å. Gd spins are opposed in all of the Gd–Gd pairs at 4.21 Å and in all at 5.56 Å.", "This is the lowest state found from ten collinear starts. The list's distances and energies, per Gd or Mn atom, are from rougher runs with fewer k-points, on the structure relaxed from parallel spins. With the two compared states relaxed and with the full k-points, this state lies 40 meV per Gd or Mn atom below parallel spins. The list leaves out further states, from −24 up.", "In its magnetic order, a distortion shifts atoms by up to 0.01 Å, which is averaged out in the structure that is given."]}}